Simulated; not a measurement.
{"material": "Fm-3m PbS(100) on Fm-3m Tl₂PtCl₆(100)", "family": "junctions of semiconductors and insulators", "design": {"substrate": "Tl2PtCl6", "film": "PbS", "fit": 1}, "method": "One abrupt interface between two stoichiometric slabs in vacuum, at 0 K, with the film strained to the substrate. Indices are on the axes of each space group's standard setting. Each crystal was relaxed beforehand in r²SCAN+rVV10 in VASP. The learned potential PET-MAD ranked its faces and endings, and with D3 chose the arrangement, and but for magnetic metals and some other magnets set the film's thinning and inner displacements and each slab's far face, which DFT holds as they are. r²SCAN+rVV10 in our DFT code (PAW, 480 eV, dipole correction) relaxed up to 6 Å on each side of the interface, and the same atoms of each slab alone, for up to three pairs of endings. The values are those of the pair with the highest work of separation less the cost of its two cuts, which is the potential's less what the bare slabs gain in DFT. Band edges are those of the unstrained bulk crystals in HSE06, plus any spin–orbit shift, lined up by the atoms' potentials in each slab's middle, and followed to the interface along any field there. The spin–orbit shifts of Tl₂PtCl₆ and PbS are HSE06's own, on that build. They're how far the whole zone's edges move, against the mean potential, when the coupling is turned on.", "check_against_measurements": {"summary": "The valence offsets were compared with published measurements on 103 pairs, whatever face was measured, and the conduction offsets on 40, many of them derived from measured gaps. They were 0.91 and 0.93 eV off (root mean square). Half of the valence offsets were within 0.38 eV, but 19 missed by over 1 eV, and the worst by 3.9 eV. Sorted afterwards, those with a face that is said to be made neutral by a partly filled plane, or with a warning of a field, did no better than predicting no change, and those with a gap of over 6 eV were about 1.2 eV off. The work and the dipole are unchecked. About a fifth of the library was added after this comparison: most of its magnets, ordered alloys and semimetals, every crystal of over 24 atoms, and those with Pr, Nd or a noble gas.", "properties": {"valence offset": {"bar": "missed, with a mean error in a change of 0.92 eV, against a bar of 0.35 and 1.76 for predicting no change", "least_change_taken_as_resolved": "0.95 eV"}, "conduction offset": {"bar": "missed, with a mean error in a change of 0.70 eV, against a bar of 0.35 and 1.42 for predicting no change", "least_change_taken_as_resolved": "0.95 eV"}}}, "known_limit": "Our DFT code often warns that a k-mesh, which is shifted off Γ, lacks the crystal's symmetry. For 107 bulk crystals with that warning, the HSE06 gaps were within 0.1 eV of VASP's. Its effect on the slabs is untested.", "warnings": ["Nothing tests how far the two crystals would react in time, or whether this interface could be grown. Other faces, endings or oxygen contents can give very different values."], "caution": "Some of these results are doubtful; see the notes after them.", "substrate": {"formula": "Tl2PtCl6", "space_group": "Fm-3m", "lattice_lengths_A": [9.698, 9.698, 9.698], "face": "(100)", "cells_in_the_ending": 1, "outer_planes_before_relaxing": "TlCl, PtCl₄ at 2.4 Å (the cut goes through a plane of Tl₂Cl₂, and leaves it partly filled, with TlCl)", "on_the_relaxed_bare_face": "each element's outermost atom lies at a depth of 0.0 Å for Cl, 0.4 Å for Tl and 2.3 Å for Pt", "hse06_gap_eV": 2.55, "r2scan_rvv10_gap_without_spin_orbit_coupling_eV": 1.67, "spin_orbit_coupling_included": true, "bare_ionisation_energy_eV": 6.93, "bare_electron_affinity_eV": 4.38}, "film": {"formula": "PbS", "space_group": "Fm-3m", "lattice_lengths_A": [5.944, 5.944, 5.944], "face": "(100)", "cells_in_the_ending": 1, "outer_planes_before_relaxing": "PbS, PbS at 3.0 Å", "on_the_relaxed_bare_face": "each element's outermost atom lies at a depth of 0.0 Å for Pb and 0.0 Å for S", "note": "The lattice lengths are the unstrained crystal's, and the bare levels the strained film's.", "hse06_gap_eV": 0.3, "r2scan_rvv10_gap_without_spin_orbit_coupling_eV": 0.59, "spin_orbit_coupling_included": true, "bare_ionisation_energy_eV": 4.55, "bare_electron_affinity_eV": 4.25}, "fit": "5 cells of PbS(100) on 2 of Tl₂PtCl₆(100), with [031] along [001], in 94.0 Å² and 152 atoms; the film is strained by +3.2% and +3.2% in the plane and −0.8% along its normal", "values": {"valence_offset_eV": 2.2, "conduction_offset_eV": -0.04, "work_of_separation_J_per_m2": 0.24, "shortest_distance_across_A": 3.38, "interface_dipole_eV": -0.18, "alignment": "between types I and II, as the two conduction edges are nearly level"}, "standard_errors": {"valence_offset_eV": 0.2, "conduction_offset_eV": 0.2, "interface_dipole_eV": 0.2}, "definitions": {"valence_offset_eV": "The film's valence edge less the substrate's.", "conduction_offset_eV": "The film's conduction edge less the substrate's.", "work_of_separation_J_per_m2": "The energy to part the interface into two relaxed slabs, with the film still strained.", "shortest_distance_across_A": "The shortest distance between an atom of the substrate and one of the film.", "interface_dipole_eV": "How far joining raises the film's levels against the substrate's, from where a common vacuum level puts them.", "standard_errors": "Rough allowances for tied endings, a field in a slab, charge in r²SCAN's bands or a semimetal's gap on the k-mesh. They aren't statistical, and leave out the method's own error."}, "search": ["the learned potential PET-MAD, with D3's dispersion, relaxed 32 placings, and has a work of separation of 0.29 J/m² for this one", "Tl₂PtCl₆ ends, before relaxing and in one cell of its face, in TlCl, PtCl₄ at 2.4 Å (the cut goes through a plane of Tl₂Cl₂, and leaves it partly filled, with TlCl)", "PbS ends, before relaxing and in one cell of its face, in PbS, PbS at 3.0 Å"], "other_endings": [], "bonding": "shortest distance across 3.38 Å (Pb–Cl, the film's atom first); contacts within 1.17 times their covalent radii and 0.7 Å of both atoms' shortest: none", "structure": {"cell_A": [[6.857, 6.857, 0.0], [-6.857, 6.857, 0.0], [0.0, 0.0, 56.0]], "symbols": "Tl Cl Pt Cl Cl Cl Cl Cl Tl Tl Cl Pt Cl Cl Cl Cl Cl Tl Tl Cl Pt Cl Cl Cl Cl Cl Tl Tl Cl Pt Cl Cl Cl Cl Cl Tl Tl Cl Pt Cl Cl Cl Cl Cl Tl Tl Cl Pt Cl Cl Cl Cl Cl Tl Tl Cl Pt Cl Cl Cl Cl Cl Tl Tl Cl Pt Cl Cl Cl Cl Cl Tl Pb S Pb S Pb S Pb S Pb S Pb S Pb S Pb S Pb S Pb S Pb S Pb S Pb S Pb S Pb S Pb S Pb S Pb S Pb S Pb S Pb S Pb S Pb S Pb S Pb S Pb S Pb S Pb S Pb S Pb S Pb S Pb S Pb S Pb S Pb S Pb S Pb S Pb S Pb S Pb S", "substrate_atoms": 72, "positions_from_the_learned_potential_A": [[-3.44, 6.86, 6.98], [3.42, 3.42, 6.66], [-3.43, 10.28, 8.99], [1.77, 5.07, 9.01], [-1.78, 8.63, 9.01], [-5.07, 8.62, 9.02], [5.06, 5.08, 9.01], [-3.43, 10.28, 11.33], [0.01, 3.43, 11.44], [-3.43, 6.85, 11.51], [6.86, 6.86, 11.58], [0.0, 0.0, 13.92], [-1.65, 8.5, 13.92], [1.65, 5.21, 13.92], [5.21, 5.21, 13.92], [1.65, 1.65, 13.92], [0.0, 13.71, 16.25], [-3.43, 6.86, 16.34], [0.0, 3.43, 16.34], [-3.43, 10.29, 16.44], [3.43, 3.43, 18.77], [1.78, 5.07, 18.77], [-1.78, 8.64, 18.77], [1.78, 1.78, 18.77], [5.07, 5.07, 18.77], [3.42, 3.43, 21.11], [0.0, 3.44, 21.09], [-3.42, 6.85, 21.16], [-6.83, 6.87, 21.38], [6.84, 6.86, 23.71], [-1.67, 8.5, 23.67], [1.65, 5.21, 23.68], [5.2, 5.21, 23.65], [1.65, 1.65, 23.74], [6.76, 6.86, 26.06], [0.02, 3.41, 25.54], [3.41, 6.86, 6.98], [3.42, 10.28, 6.66], [3.43, 10.28, 8.99], [1.77, 11.93, 9.01], [5.07, 8.63, 9.01], [1.78, 8.62, 9.02], [-1.79, 5.08, 9.01], [3.43, 10.28, 11.33], [0.01, 10.28, 11.44], [3.43, 6.85, 11.51], [-0.0, 6.86, 11.58], [-0.0, 6.86, 13.92], [5.21, 8.5, 13.92], [1.65, 12.07, 13.92], [-1.65, 5.21, 13.92], [1.65, 8.5, 13.92], [-0.0, 6.86, 16.25], [3.43, 6.86, 16.34], [0.0, 10.29, 16.34], [3.43, 10.29, 16.44], [3.43, 10.29, 18.77], [1.78, 11.93, 18.77], [5.07, 8.64, 18.77], [1.78, 8.64, 18.77], [-1.78, 5.07, 18.77], [-3.43, 3.43, 21.11], [0.01, 10.28, 21.08], [3.42, 6.87, 21.15], [-0.0, 6.86, 21.37], [-0.01, 6.86, 23.7], [5.19, 8.51, 23.68], [-5.21, 5.22, 23.73], [-1.65, 5.2, 23.68], [1.63, 8.53, 23.68], [0.01, 6.86, 26.05], [-0.07, 10.31, 25.5], [-0.81, 11.84, 49.34], [4.8, 7.48, 49.32], [4.73, 7.62, 46.56], [-0.73, 11.69, 46.6], [-0.76, 11.73, 43.46], [4.73, 7.61, 43.46], [4.73, 7.61, 40.52], [-0.76, 11.73, 40.52], [-0.76, 11.73, 37.57], [4.73, 7.61, 37.57], [4.73, 7.61, 34.62], [-0.76, 11.73, 34.62], [-0.72, 11.73, 31.51], [4.79, 7.61, 31.49], [4.61, 7.66, 28.67], [-0.61, 11.64, 28.81], [-3.55, 3.61, 49.34], [-4.8, 6.11, 49.32], [-4.87, 6.24, 46.56], [3.38, 10.32, 46.6], [-3.5, 3.5, 43.46], [-4.87, 6.24, 43.46], [-4.87, 6.24, 40.52], [-3.5, 3.5, 40.52], [-3.5, 3.5, 37.57], [-4.87, 6.24, 37.57], [-4.87, 6.24, 34.62], [-3.5, 3.5, 34.62], [-3.5, 3.52, 31.47], [-4.83, 6.23, 31.49], [-5.07, 6.29, 28.6], [-3.34, 3.47, 28.73], [-2.18, 7.73, 49.34], [-3.43, 10.22, 49.32], [3.36, 3.5, 46.56], [-2.1, 7.58, 46.6], [-2.13, 7.61, 43.46], [3.36, 3.5, 43.46], [3.36, 3.5, 40.52], [-2.13, 7.61, 40.52], [-2.13, 7.61, 37.57], [3.36, 3.5, 37.57], [3.36, 3.5, 34.62], [-2.13, 7.61, 34.62], [-2.16, 7.6, 31.53], [3.41, 3.49, 31.52], [3.24, 3.54, 28.77], [-2.01, 7.61, 28.82], [1.94, 6.35, 49.34], [0.68, 8.85, 49.32], [0.62, 8.99, 46.56], [2.01, 6.21, 46.6], [1.99, 6.24, 43.46], [0.62, 8.99, 43.46], [0.62, 8.99, 40.52], [1.99, 6.24, 40.52], [1.99, 6.24, 37.57], [0.62, 8.99, 37.57], [0.62, 8.99, 34.62], [1.99, 6.24, 34.62], [2.0, 6.25, 31.53], [0.68, 8.96, 31.54], [0.51, 8.92, 28.74], [2.12, 6.21, 28.81], [0.57, 2.24, 49.34], [-0.69, 4.74, 49.32], [-0.75, 4.87, 46.56], [0.64, 2.09, 46.6], [0.62, 2.13, 43.46], [-0.76, 4.87, 43.46], [-0.76, 4.87, 40.52], [0.62, 2.13, 40.52], [0.62, 2.13, 37.57], [-0.76, 4.87, 37.57], [-0.76, 4.87, 34.62], [0.62, 2.13, 34.62], [0.6, 2.12, 31.51], [-0.71, 4.87, 31.52], [-0.91, 5.01, 28.7], [0.77, 2.1, 28.8]], "relaxed_positions_A": [[-3.44, 6.86, 6.98], [3.42, 3.42, 6.66], [-3.43, 10.28, 8.99], [1.77, 5.07, 9.01], [-1.78, 8.63, 9.01], [-5.07, 8.62, 9.02], [5.06, 5.08, 9.01], [-3.43, 10.28, 11.33], [0.01, 3.43, 11.44], [-3.43, 6.85, 11.51], [6.86, 6.86, 11.58], [0.0, 0.0, 13.92], [-1.65, 8.5, 13.92], [1.65, 5.21, 13.92], [5.21, 5.21, 13.92], [1.65, 1.65, 13.92], [0.0, 13.71, 16.25], [-3.43, 6.86, 16.34], [0.0, 3.43, 16.34], [-3.43, 10.29, 16.44], [3.43, 3.43, 18.77], [1.78, 5.07, 18.77], [-1.78, 8.64, 18.77], [1.78, 1.78, 18.77], [5.07, 5.07, 18.77], [3.43, 3.43, 21.1], [-0.0, 3.45, 21.17], [-3.41, 6.85, 21.22], [-6.84, 6.86, 21.31], [6.84, 6.86, 23.64], [-1.65, 8.51, 23.63], [1.64, 5.21, 23.64], [5.2, 5.21, 23.6], [1.64, 1.65, 23.66], [6.78, 6.85, 25.97], [0.0, 3.36, 25.65], [3.41, 6.86, 6.98], [3.42, 10.28, 6.66], [3.43, 10.28, 8.99], [1.77, 11.93, 9.01], [5.07, 8.63, 9.01], [1.78, 8.62, 9.02], [-1.79, 5.08, 9.01], [3.43, 10.28, 11.33], [0.01, 10.28, 11.44], [3.43, 6.85, 11.51], [-0.0, 6.86, 11.58], [0.0, 6.86, 13.92], [5.21, 8.5, 13.92], [1.65, 12.07, 13.92], [-1.65, 5.21, 13.92], [1.65, 8.5, 13.92], [0.0, 6.86, 16.25], [3.43, 6.86, 16.34], [0.0, 10.29, 16.34], [3.43, 10.29, 16.44], [3.43, 10.29, 18.77], [1.78, 11.93, 18.77], [5.07, 8.64, 18.77], [1.78, 8.64, 18.77], [-1.78, 5.07, 18.77], [-3.43, 3.43, 21.1], [0.0, 10.27, 21.16], [3.41, 6.86, 21.21], [-0.0, 6.86, 21.31], [-0.01, 6.86, 23.65], [5.2, 8.51, 23.61], [-5.23, 5.21, 23.66], [-1.65, 5.21, 23.63], [1.63, 8.51, 23.64], [-0.02, 6.86, 25.98], [-0.06, 10.36, 25.57], [-0.77, 11.84, 49.33], [4.84, 7.48, 49.3], [4.77, 7.61, 46.55], [-0.69, 11.69, 46.58], [-0.72, 11.73, 43.45], [4.77, 7.61, 43.45], [4.77, 7.61, 40.5], [-0.72, 11.73, 40.5], [-0.72, 11.73, 37.55], [4.77, 7.61, 37.55], [4.77, 7.61, 34.61], [-0.72, 11.73, 34.61], [-0.75, 11.74, 31.53], [4.81, 7.6, 31.5], [4.6, 7.64, 28.71], [-0.59, 11.65, 28.78], [-3.51, 3.61, 49.33], [-4.76, 6.11, 49.3], [-4.83, 6.24, 46.55], [3.42, 10.32, 46.58], [-3.46, 3.5, 43.45], [-4.83, 6.24, 43.45], [-4.83, 6.24, 40.5], [-3.46, 3.5, 40.5], [-3.46, 3.5, 37.55], [-4.83, 6.24, 37.55], [-4.83, 6.24, 34.61], [-3.46, 3.5, 34.61], [-3.51, 3.51, 31.51], [-4.81, 6.23, 31.49], [-5.01, 6.29, 28.69], [-3.34, 3.46, 28.72], [-2.14, 7.72, 49.33], [-3.39, 10.22, 49.3], [3.4, 3.5, 46.55], [-2.06, 7.58, 46.58], [-2.09, 7.61, 43.45], [3.4, 3.5, 43.45], [3.4, 3.5, 40.5], [-2.09, 7.61, 40.5], [-2.09, 7.61, 37.55], [3.4, 3.5, 37.55], [3.4, 3.5, 34.61], [-2.09, 7.61, 34.61], [-2.18, 7.62, 31.57], [3.43, 3.49, 31.51], [3.25, 3.55, 28.77], [-1.99, 7.61, 28.81], [1.98, 6.35, 49.33], [0.72, 8.85, 49.3], [0.66, 8.98, 46.55], [2.05, 6.21, 46.58], [2.03, 6.24, 43.45], [0.66, 8.98, 43.45], [0.66, 8.98, 40.5], [2.03, 6.24, 40.5], [2.03, 6.24, 37.55], [0.66, 8.98, 37.55], [0.66, 8.98, 34.61], [2.03, 6.24, 34.61], [1.99, 6.25, 31.56], [0.7, 8.96, 31.54], [0.53, 8.93, 28.79], [2.14, 6.21, 28.8], [0.61, 2.24, 49.33], [-0.65, 4.73, 49.3], [-0.71, 4.87, 46.55], [0.68, 2.09, 46.58], [0.66, 2.13, 43.45], [-0.72, 4.87, 43.45], [-0.72, 4.87, 40.5], [0.66, 2.13, 40.5], [0.66, 2.13, 37.55], [-0.72, 4.87, 37.55], [-0.72, 4.87, 34.61], [0.66, 2.13, 34.61], [0.58, 2.14, 31.53], [-0.69, 4.87, 31.52], [-0.92, 5.0, 28.76], [0.79, 2.11, 28.77]], "largest_force_eV_per_A": 0.051}, "notes_on_the_results": {"warnings": ["Tl₂PtCl₆'s bare levels, and so the dipole, are those of its partly filled plane, and may be far from a real surface's. So may the line-up, where the crystals hardly bond.", "Spin–orbit coupling may close or invert PbS's gap, so its edges may be out by a few tenths of an eV.", "In r²SCAN's narrower gaps the two crystals' bands overlap, so charge that passes between them may make the offsets too small.", "The comparison with measurements had no search of the whole zone, and took every spin–orbit shift from r²SCAN, so it doesn't test how the edges of Tl₂PtCl₆ and PbS are found here."]}, "run_times": ["structure search with the learned potential PET-MAD and D3 (152 atoms): 429 s on 16 vCPUs (AMD EPYC).", "r²SCAN+rVV10 potentials and edges of a bulk crystal in our DFT code, 2 runs (2 to 9 atoms): 5 to 7 s each on 16 vCPUs (AMD EPYC).", "HSE06 band edges of a bulk crystal in our DFT code, 2 runs (2 to 9 atoms): 8 to 12 s each on 16 vCPUs (AMD EPYC).", "r²SCAN+rVV10 relaxation of a slab in our DFT code, 3 runs (72 to 152 atoms): 46 to 462 s each on 16 vCPUs (AMD EPYC, Intel Xeon).", "r²SCAN+rVV10 single point of a slab in our DFT code, 3 runs (72 to 152 atoms): 19 to 106 s each on 16 vCPUs (AMD EPYC, Intel Xeon).", "HSE06 band edges of Tl₂PtCl₆, at listed points and over the zone, in our DFT code (9 atoms): 13 s on 16 vCPUs (AMD EPYC).", "HSE06 band edges of Tl₂PtCl₆ over the zone, without and with spin–orbit coupling, each started from r²SCAN, in our DFT code (9 atoms): 64 s on 16 vCPUs (Intel Xeon).", "HSE06 band edges of PbS, at listed points and over the zone, in our DFT code (2 atoms): 9 s on 16 vCPUs (AMD EPYC).", "HSE06 band edges of PbS over the zone, without and with spin–orbit coupling, each started from r²SCAN, in our DFT code (2 atoms): 54 s on 16 vCPUs (Intel Xeon)."]}